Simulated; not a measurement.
{"formula": "Pa2AsON", "space_group": "P3m1", "property": "orbital make-up of the electronic states", "method": {"name": "r²SCAN, with Löwdin's projections of the states", "program": "our DFT code", "known_error": "In our tests on 61 crystals, our DFT code and VASP agreed within 0.05 eV on a centre and 1 point on a share nine times in ten, but another choice of orbitals often changes a share by 10 to 60% of itself, and typically moves a centre by 0.1 eV, or by 0.3 for an early metal's d and 0.7 for a metal's p."}, "notes": ["Our DFT code projects the states on free atoms' orbitals, made orthogonal by Löwdin's method, and our own script averages over energy, so counts and shares are approximate.", "A shell's centre is the mean energy of the middle 80% of its filled states, over all its element's atoms, and its marks are the means around their 10% and 90% points. Its count includes its share of the bonds, so a formally empty shell has one too.", "What a shell has below the lowest energy that is counted, as in the 2s bands of N, O and F, is left out, so its count can be short.", "Energies are from the Fermi level, and states are counted down to −12 eV, or −17 for As 4s. A shell may have gaps between its marks, so its centre is a mean and needn't be a level. Weight in a distant band can pull a mark far out, and the centre too.", "In reality the 5f states of Pa are much changed by spin–orbit coupling and by correlation, which are left out, so their figures are only a rough guide.", "Densities of states are of both spins, and are converged to about 5%, except beside narrow peaks and in dips. Those at the Fermi level are averaged over about 0.1 eV, so beside a steep edge they take in its tail.", "The rest of the states lies in shells that aren't named, such as most elements' outer s, or in no orbital, as between the atoms. Most metals' empty p shells aren't projected on, so their neighbours' counts and shares take in part of that weight.", "The d shell of Pa is wide enough to take in part of the neighbours' states, so its weight in the filled states and at the Fermi level can be too high.", "The remaining notes are on the crystal's structure and ground state.", "Few compounds of Pa have been made, so a missing competing phase is likelier than usual.", "DFT can miss strong correlation in the 5f bands of protactinium, so the real states at the Fermi level may be quite different."], "caution": "The crystal's structure or ground state is in some doubt; see the notes after the results.", "values": {"filled_shells": {"Pa 6d": {"electrons_per_atom": 2.1, "centre_eV": -4.48, "lower_mark_eV": -8.6, "upper_mark_eV": -1.0}, "Pa 5f": {"electrons_per_atom": 1.7, "centre_eV": -2.11, "lower_mark_eV": -5.6, "upper_mark_eV": -0.3}, "As 4s": {"electrons_per_atom": 1.4, "centre_eV": -10.93, "lower_mark_eV": -11.2, "upper_mark_eV": -9.5}, "As 4p": {"electrons_per_atom": 3.4, "centre_eV": -2.83, "lower_mark_eV": -4.6, "upper_mark_eV": -2.0}, "O 2p": {"electrons_per_atom": 4.5, "centre_eV": -6.41, "lower_mark_eV": -7.1, "upper_mark_eV": -4.9}, "N 2p": {"electrons_per_atom": 3.7, "centre_eV": -4.32, "lower_mark_eV": -5.4, "upper_mark_eV": -2.8}}, "states_at_the_fermi_level_per_eV_per_atom": 0.23, "mean_states_per_eV_per_atom_in_ranges_from_the_fermi_level": {"−1.5 to 0 eV": 0.27, "−0.3 to 0 eV": 0.45, "0 to 0.3 eV": 0.82, "0 to 1.5 eV": 2.28}, "shares_at_the_fermi_level_percent": {"Pa 5f": 79, "Pa 6d": 16, "N 2p": 1, "As 4p": 1, "O 2p": 1, "the rest": 2}, "states_at_the_fermi_level_per_eV_per_atom_of_its_element": {"Pa 6d": 0.092, "Pa 5f": 0.45, "As 4s": 0.0, "As 4p": 0.012, "O 2p": 0.008, "N 2p": 0.015}}, "structure": {"cell": {"a": 3.893, "c": 6.796}, "sites": [["Pa", "1a", 0, 0, 0], ["Pa", "1b", "1/3", "2/3", 0.4292], ["As", "1c", "2/3", "1/3", 0.7152], ["O", "1a", 0, 0, 0.3423], ["N", "1b", "1/3", "2/3", 0.1002]], "relaxed_in": "r²SCAN", "starting_structure": "a guess, made by putting other elements into another crystal's structure, and relaxing or resizing it with learned potentials"}, "ground_state": {"method": "r²SCAN", "program": "our DFT code", "energy_above_hull_meV_per_atom": 0, "magnetic_order": "ferrimagnetic"}, "notes_on_the_results": {"notes": ["Within 1.5 eV of the Fermi level the density of states, per eV and atom and averaged over about 0.1 eV, is highest (3.52) at +0.75 eV. Unaveraged, it is under 0.002, as in a gap or a very light band, from about −1.57 to −0.83 eV.", "The remaining notes are on the crystal's structure and ground state.", "DFT often gives a metal weak moments that the real one lacks, so this one's may not be real.", "Spin–orbit coupling takes the ground state's density of states at the Fermi level from 0.23 to 0.41 per eV per atom."]}, "run_times": {"this_property": ["Our DFT code, r²SCAN single point with density of states (5 atoms, 726 k-points, 3,610-point k-mesh for the density of states, spin-polarised): 43 s on 16 vCPUs (Intel Xeon)."]}}